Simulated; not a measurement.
{"formula": "K3GdP2S8", "space_group": "P2_1", "property": "Bader charges", "method": {"name": "r²SCAN+rVV10, with Bader's analysis of the density", "program": "our DFT code", "known_error": "In our tests on over 100 crystals, our DFT code's and VASP's mean charges of an element differed by 0.01 e in the median, and by about 0.3 e at most, in perchlorates, where our DFT code's match a calculation with all the electrons."}, "notes": ["Sites are numbered by element in the order of the structure's list, and are given only where an element's atoms differ by 0.05 e or more.", "A Bader charge is not an oxidation state: in a salt it's usually smaller, and in an alloy it also counts how the atoms share the space.", "Our own script averages the atoms' charges, and gives any maximum of the density on a bond between two like atoms of a non-metal or metalloid to those atoms.", "The remaining notes are on the crystal's structure and ground state.", "The gap in r²SCAN+rVV10 is typically 20 to 30% too narrow, by our tests.", "r²SCAN+rVV10 can choose the wrong magnetic order, or give one to a crystal that really has none."], "caution": "The crystal's structure or ground state is in some doubt; see the notes after the results.", "structure": {"cell": {"a": 9.039, "b": 6.659, "c": 11.653, "beta": 89.82}, "sites": [["K", "2a", 0.1034, -0.0019, 0.3526], ["K", "2a", 0.1342, 0.504, 0.1138], ["K", "2a", 0.3522, 0.5, 0.5822], ["Gd", "2a", 0.3858, 0.9808, 0.8526], ["P", "2a", 0.1316, 1.004, 0.6695], ["P", "2a", 0.4001, 0.0174, 0.152], ["S", "2a", 0.0668, 0.513, 0.407], ["S", "2a", 0.1485, 0.7519, 0.7722], ["S", "2a", 0.1577, 0.2434, 0.7799], ["S", "2a", 0.2124, 1.0061, 0.0549], ["S", "2a", 0.3158, 1.0011, 0.5682], ["S", "2a", 0.3933, 0.2566, 0.2608], ["S", "2a", 0.4249, 0.5681, 0.9575], ["S", "2a", 0.4172, 0.7643, 0.2487]], "relaxed_in": "r²SCAN+rVV10", "starting_structure": "a guess, made by putting other elements into another crystal's structure, and relaxing or resizing it with learned potentials"}, "values": {"mean_charges_e": {"K": 0.85, "Gd": 1.95, "P": 1.64, "S": -0.97}, "charges_of_unlike_sites_e": {"S1": -1.03, "S2": -0.95, "S3": -0.96, "S4": -0.96, "S5": -0.99, "S6": -0.95, "S7": -0.97, "S8": -0.95}, "mean_basin_volumes_Å3": {"K": 21.4, "Gd": 16.6, "P": 9.7, "S": 31.3}}, "ground_state": {"method": "r²SCAN+rVV10", "program": "our DFT code", "energy_above_hull_meV_per_atom": 0, "magnetic_order": "ferromagnetic", "kind_of_order_is_decided_in_this_method": false}, "notes_on_the_results": {"notes": ["The remaining notes are on the crystal's structure and ground state.", "The magnetic order is undecided, since the lowest states are too close to rank with confidence.", "The gap depends on the order: in r²SCAN+rVV10 and on the same k-points, another state, with opposed spins and no net moment, has a gap that is 0.06 eV wider."]}, "run_times": {"this_property": ["Our DFT code, r²SCAN+rVV10 single point with Bader charges (28 atoms, 60 k-points, spin-polarised): 4.1 min on 16 vCPUs (Intel Xeon)."]}}